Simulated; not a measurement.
{"property": "how strain changes a point defect's energies", "host": "crystalline InGaZnO4 with Ga and Zn ordered", "formula": "InGaZnO4", "defect": "Ti on a site of Ga", "symbol": "Ti_Ga", "method": "Plane-wave PAW DFT, in a supercell of 168 sites with one k-point away from Γ, Gaussian smearing of 0.01 eV and no symmetry, at 0 K and without vibrations, dispersion or spin–orbit coupling. Each charge starts from its own lowest site, structure and spin, which a search of many sites, rebonded shapes and random moves had found in r²SCAN and HSE06, without strain. HSE06 relaxed the atoms to 0.005 eV/Å without strain, and to 0.01 at each strain of the series. DD-r²SCAN and r²SCAN each moved the atoms again, without strain. Each method has its own lattice and elastic constants, and its cutoff's middle is 510 eV in HSE06, 570 eV in DD-r²SCAN and 570 eV in r²SCAN. DD-r²SCAN is a dielectric-dependent global hybrid on r²SCAN, whose 24.7% of exact exchange is the inverse of r²SCAN's optical permittivity. Each relaxed cell was searched for lower electronic states. A strained one starts from the unstrained structure and magnetic order, so another form may come lower under strain. Dipoles come from the stress less the perfect supercell's, averaged over the defect's own symmetry. Charged formation energies have Kumagai and Oba's correction, with r²SCAN's static permittivity and its slope in the strain. Their dipoles take the band edge's own slope, in place of the program's estimated offset.", "known_error": "Against measurements, and as a share of their mean size, HSE06 missed the volumes of 12 dopants in Si, Ge, GaAs and diamond by 20% on average, the pressure shifts of 16 levels in Si, Ge, GaAs and InP by 19%, and the traceless dipoles of 6 defects in Si and diamond by 26%, with every clear sign right. Most of those levels' shifts are largely the band's own. No other host was checked, and so no oxide or nitride.", "definitions": "Strain and stress are positive in tension. The conventional cell's a lies along x and its b in the plane of x and y, and tensors are listed as xx, yy, zz, yz, xz and xy. The elastic dipole is minus the formation energy's slope in the strain, with the atoms' chemical potentials fixed. The relaxation volume is that energy's slope in the pressure, where 1 Å³ is 6.24 meV/GPa. It's the crystal's change of volume at a fixed number of sites. An atom's listed neighbours are only its nearest, and may leave out bonds that are over about a tenth longer. A charged defect's values depend on where its electrons go, and have the Fermi level tied to the valence band's top unless they name the conduction band. Where a strain splits either edge, dipoles and slopes take its mean, while the series takes the highest valence state and the lowest conduction one. Under biaxial strain the crystal is a film on the named plane with a free face, and under uniaxial stress a bar along the named direction with free sides, both by linear elasticity. The values hold only for the printed form and its copies under the host's symmetry. Any form on an unlike site or along an unlike bond wasn't strained, though it can lie close in energy and have slopes of the other sign.", "notes": [], "host_crystal": {"space_group": "P2/m", "a_b_c_Å": {"HSE06": [5.751, 3.292, 8.862], "DD-r²SCAN": [5.718, 3.272, 8.774], "r²SCAN": [5.758, 3.296, 8.828]}, "β_in_HSE06_degrees": 103.1, "volume_per_atom_Å3": {"HSE06": 11.67, "DD-r²SCAN": 11.42, "r²SCAN": 11.65}, "bulk_modulus_GPa": {"HSE06": 171, "DD-r²SCAN": 189, "r²SCAN": 176}, "elastic_constants_in_HSE06_GPa": {"C11": 278, "C12": 146, "C13": 133, "C15": 8, "C22": 283, "C23": 132, "C25": -10, "C33": 206, "C35": 2, "C44": 73, "C46": -11, "C55": 71, "C66": 66}, "band_gap_eV": {"HSE06": 3.03, "DD-r²SCAN": 4.2, "r²SCAN": 1.79}, "gap_under_pressure_meV_per_GPa": {"HSE06": 23.1, "DD-r²SCAN": 23.0, "r²SCAN": 19.7}, "dipole_to_add_per_unit_charge_for_the_conduction_band_in_HSE06_eV": [6.1, 8.3, 1.0, 0.0, 0.0, 0.0]}, "states": [{"charge": 1, "net_spin_μB": 0, "structure_in_HSE06": {"point_group_within_0.1_Å": "m", "in_words": "One Ti has 4 O at 1.79 to 1.90 Å and 1 O at 2.18 Å, and lies on a site of Ga, which in the perfect crystal has 5 neighbours at a mean 1.95 Å.", "nearest_atoms_Å": ["Ti 0.00 0.00 0.00", "O -1.78 0.00 -0.16", "O 0.88 1.63 -0.20", "O 0.88 -1.63 -0.19", "O 0.04 0.00 1.90", "O -0.04 0.00 -2.18"]}, "Bader_charges_and_volumes_in_HSE06": "Ti +2.36 e and 7.5 Å³; the perfect host's Ga +1.99 e and 8.0 Å³; the perfect host's In +1.98 e and 11.6 Å³; the perfect host's O -1.33 e and 13.1 Å³; the perfect host's Zn +1.35 e and 9.8 Å³", "elastic_dipole_eV": {"HSE06": [1.6, 0.6, 7.5, 0.0, 0.2, 0.0], "DD-r²SCAN": [2.0, 1.0, 8.3, 0.0, 0.2, 0.0], "r²SCAN": [2.0, 1.2, 8.5, 0.0, 0.0, 0.0]}, "relaxation_volume_Å3": {"HSE06": 4.2, "DD-r²SCAN": 4.1, "r²SCAN": 4.5}, "relaxation_volume_with_the_Fermi_level_at_the_conduction_band_Å3": {"HSE06": 7.9, "DD-r²SCAN": 7.8, "r²SCAN": 7.6}, "slopes_of_the_formation_energy": {"meV_per_%_of_biaxial_strain": {"(0 0 1)": {"HSE06": 76, "DD-r²SCAN": 72, "r²SCAN": 73}}, "meV_per_%_of_strain_under_uniaxial_stress": {"[1 0 0]": {"HSE06": 20, "DD-r²SCAN": 17, "r²SCAN": 19}}}}], "agreement_of_the_methods": "Each of the defect's volumes and slopes has 3 methods. Of the 4 that aren't close to zero, they agree on every sign, and their range is a median 6% of the largest size.", "series_in_HSE06": {"hydrostatic_pressure": {"volume_change_%": [-1.5, 0.0, 1.5], "pressure_GPa": [2.68, 0.0, -2.45], "band_gap_eV": [3.092, 3.032, 2.974], "charge_+1": {"change_in_formation_energy_meV": [68, 0, -64], "the_same_at_the_conduction_band_meV": [127, 0, -123], "mean_distance_from_Ti_to_its_4_nearest_O_Å": [1.847, 1.852, 1.857]}}, "biaxial_strain_on_(0 0 1)": {"strain_%": [-2.0, -1.0, 0.0, 1.0, 2.0], "stress_GPa": [-5.47, -2.64, 0.0, 2.47, 4.77], "volume_change_per_unit_strain": 0.71, "band_gap_eV": [3.303, 3.166, 3.032, 2.904, 2.783], "rise_of_the_valence_top_beyond_its_mean_slope_meV": [0, 0, 0, -1, -5], "charge_+1": {"change_in_formation_energy_meV": [-134, -71, 0, 75, 149], "the_same_at_the_conduction_band_meV": [136, 62, 0, -53, -101], "mean_distance_from_Ti_to_its_4_nearest_O_Å": [1.844, 1.848, 1.852, 1.856, 1.861]}}, "uniaxial_stress_along_[1 0 0]": {"strain_%": [-1.0, 0.0, 1.0], "stress_GPa": [-1.73, 0.0, 1.7], "volume_change_per_unit_strain": 0.24, "band_gap_eV": [3.063, 3.032, 3.002], "charge_+1": {"change_in_formation_energy_meV": [-20, 0, 19], "the_same_at_the_conduction_band_meV": [11, 0, -12], "mean_distance_from_Ti_to_its_4_nearest_O_Å": [1.851, 1.852, 1.853]}}}, "run_times": ["HSE06 relaxation and search for lower states of the perfect supercell, in the DFT code (168 atoms): 39 s on one H100.", "HSE06 relaxation and search for lower states, in the DFT code (168 atoms): 34 s on one H100.", "HSE06 relaxations and searches for lower states under strain of the perfect supercell, in the DFT code, 3 runs (168 atoms): 62 to 110 s each on one H200.", "HSE06 relaxations and searches for lower states under strain, in the DFT code (168 atoms): 232 s on one H100.", "DD-r²SCAN relaxation and search for lower states of the perfect supercell, in the DFT code (168 atoms): 48 s on one H200.", "DD-r²SCAN relaxation and search for lower states, in the DFT code (168 atoms): 56 s on one H200.", "r²SCAN relaxation and search for lower states of the perfect supercell, in the DFT code (168 atoms): 88 s on 16 vCPUs (AMD EPYC).", "r²SCAN relaxation and search for lower states, in the DFT code (168 atoms): 184 s on 16 vCPUs (Intel Xeon)."]}